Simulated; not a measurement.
{"formula": "Sn3O4", "space_group": "Pbam", "property": "infrared spectrum", "method": {"name": "r²SCAN, from the harmonic vibrations at Γ and the Born charges", "program": "dft", "known_error": "In our tests of r²SCAN on 200 measured infrared and Raman lines of 41 crystals, half of the frequencies were within 1.6% and nine in ten within 7%, soft ones worst, but no intensity was compared with a measurement."}, "notes": ["By symmetry, the optical modes are 6Ag + 6B1g + 3B2g + 3B3g, seen in Raman spectra alone; 3B1u + 7B2u + 7B3u, seen in infrared spectra alone; and 4Au, seen in neither.", "Only a few kinds of bond are examined in naming a mode's motion, so it may also stretch others.", "The lines are at their harmonic, transverse frequencies. Stability away from Γ wasn't calculated. Intensities are areas, averaged over directions and for a mole of the formula as it's written. A relative one has the largest as 100, and is null where symmetry forbids the line. Brackets give the direction of the field that is absorbed. Only the main shares of the kinetic energy are given.", "The values leave out spin–orbit coupling.", "The remaining notes are on the crystal's structure and ground state.", "The gap in r²SCAN is typically 20 to 30% too narrow, by our tests."], "caution": "The crystal's structure or ground state is in some doubt; see the notes after the results.", "structure": {"cell": {"a": 7.695, "b": 9.302, "c": 3.234}, "sites": [["Sn", "2a", 0, 0, 0], ["Sn", "4h", 0.1054, 0.3164, 0.5], ["O", "4g", 0.1682, 0.1726, 0], ["O", "4h", 0.1219, 0.8959, 0.5]], "relaxed_in": "r²SCAN", "starting_structure": "a guess, made by putting other elements into another crystal's structure, and relaxing or resizing it with learned potentials"}, "values": {"infrared_active_lines": 17, "strongest_line_cm-1": 352, "its_intensity_km_per_mol": 1853, "total_intensity_km_per_mol": 5368, "highest_polar_longitudinal_frequency_cm-1": 611, "lines": [{"frequency_cm-1": 55, "symmetry": "B3u (∥ a)", "relative_intensity": 0, "raman_active": false, "kinetic_energy": "Sn 90%"}, {"frequency_cm-1": 62, "symmetry": "Au", "relative_intensity": null, "raman_active": false, "kinetic_energy": "Sn 88%"}, {"frequency_cm-1": 70, "symmetry": "B2u (∥ b)", "relative_intensity": 3, "raman_active": false, "kinetic_energy": "Sn 92%"}, {"frequency_cm-1": 71, "symmetry": "B2g", "relative_intensity": null, "raman_active": true, "kinetic_energy": "Sn 93%"}, {"frequency_cm-1": 74, "symmetry": "Ag", "relative_intensity": null, "raman_active": true, "kinetic_energy": "Sn 78%, O 22%"}, {"frequency_cm-1": 76, "symmetry": "B3g", "relative_intensity": null, "raman_active": true, "kinetic_energy": "Sn 94%"}, {"frequency_cm-1": 96, "symmetry": "Ag", "relative_intensity": null, "raman_active": true, "kinetic_energy": "Sn 93%"}, {"frequency_cm-1": 112, "symmetry": "Au", "relative_intensity": null, "raman_active": false, "kinetic_energy": "Sn 91%"}, {"frequency_cm-1": 115, "symmetry": "B1g", "relative_intensity": null, "raman_active": true, "kinetic_energy": "Sn 85%, O 15%"}, {"frequency_cm-1": 123, "symmetry": "B1u (∥ c)", "relative_intensity": 0, "raman_active": false, "kinetic_energy": "Sn 93%"}, {"frequency_cm-1": 132, "symmetry": "B2u (∥ b)", "relative_intensity": 0, "raman_active": false, "kinetic_energy": "Sn 74%, O 26%"}, {"frequency_cm-1": 135, "symmetry": "B3u (∥ a)", "relative_intensity": 17, "raman_active": false, "kinetic_energy": "Sn 74%, O 26%"}, {"frequency_cm-1": 135, "symmetry": "B1g", "relative_intensity": null, "raman_active": true, "kinetic_energy": "Sn 93%"}, {"frequency_cm-1": 178, "symmetry": "B3u (∥ a)", "relative_intensity": 0, "raman_active": false, "kinetic_energy": "Sn 78%, O 22%"}, {"frequency_cm-1": 202, "symmetry": "B2u (∥ b)", "relative_intensity": 10, "raman_active": false, "kinetic_energy": "Sn 71%, O 29%"}, {"frequency_cm-1": 237, "symmetry": "Ag", "relative_intensity": null, "raman_active": true, "kinetic_energy": "O 82%, Sn 18%"}, {"frequency_cm-1": 258, "symmetry": "B1g", "relative_intensity": null, "raman_active": true, "kinetic_energy": "O 90%"}, {"frequency_cm-1": 295, "symmetry": "B3u (∥ a)", "relative_intensity": 13, "raman_active": false, "kinetic_energy": "O 74%, Sn 26%"}, {"frequency_cm-1": 335, "symmetry": "B2u (∥ b)", "relative_intensity": 36, "raman_active": false, "kinetic_energy": "O 61%, Sn 39%"}, {"frequency_cm-1": 352, "symmetry": "B1u (∥ c)", "relative_intensity": 100, "raman_active": false, "kinetic_energy": "O 86%", "motion": "stretches Sn–O"}, {"frequency_cm-1": 353, "symmetry": "Au", "relative_intensity": null, "raman_active": false, "kinetic_energy": "O 87%", "motion": "stretches Sn–O"}, {"frequency_cm-1": 360, "symmetry": "B3g", "relative_intensity": null, "raman_active": true, "kinetic_energy": "O 96%", "motion": "stretches Sn–O"}, {"frequency_cm-1": 363, "symmetry": "B2g", "relative_intensity": null, "raman_active": true, "kinetic_energy": "O 94%", "motion": "stretches Sn–O"}, {"frequency_cm-1": 381, "symmetry": "Ag", "relative_intensity": null, "raman_active": true, "kinetic_energy": "O 93%"}, {"frequency_cm-1": 390, "symmetry": "B2g", "relative_intensity": null, "raman_active": true, "kinetic_energy": "O 100%", "motion": "stretches Sn–O"}, {"frequency_cm-1": 397, "symmetry": "B3g", "relative_intensity": null, "raman_active": true, "kinetic_energy": "O 99%", "motion": "stretches Sn–O"}, {"frequency_cm-1": 400, "symmetry": "B3u (∥ a)", "relative_intensity": 26, "raman_active": false, "kinetic_energy": "O 76%, Sn 24%"}, {"frequency_cm-1": 402, "symmetry": "B2u (∥ b)", "relative_intensity": 10, "raman_active": false, "kinetic_energy": "O 78%, Sn 22%"}, {"frequency_cm-1": 424, "symmetry": "B1g", "relative_intensity": null, "raman_active": true, "kinetic_energy": "O 94%"}, {"frequency_cm-1": 447, "symmetry": "B1u (∥ c)", "relative_intensity": 3, "raman_active": false, "kinetic_energy": "O 91%", "motion": "stretches Sn–O"}, {"frequency_cm-1": 452, "symmetry": "Au", "relative_intensity": null, "raman_active": false, "kinetic_energy": "O 91%", "motion": "stretches Sn–O"}, {"frequency_cm-1": 453, "symmetry": "B3u (∥ a)", "relative_intensity": 28, "raman_active": false, "kinetic_energy": "O 88%", "motion": "stretches Sn–O"}, {"frequency_cm-1": 460, "symmetry": "Ag", "relative_intensity": null, "raman_active": true, "kinetic_energy": "O 98%", "motion": "stretches Sn–O"}, {"frequency_cm-1": 460, "symmetry": "B2u (∥ b)", "relative_intensity": 4, "raman_active": false, "kinetic_energy": "O 91%", "motion": "stretches Sn–O"}, {"frequency_cm-1": 530, "symmetry": "B2u (∥ b)", "relative_intensity": 35, "raman_active": false, "kinetic_energy": "O 92%", "motion": "stretches Sn–O"}, {"frequency_cm-1": 544, "symmetry": "B1g", "relative_intensity": null, "raman_active": true, "kinetic_energy": "O 96%", "motion": "stretches Sn–O"}, {"frequency_cm-1": 570, "symmetry": "B3u (∥ a)", "relative_intensity": 4, "raman_active": false, "kinetic_energy": "O 89%", "motion": "stretches Sn–O"}, {"frequency_cm-1": 618, "symmetry": "Ag", "relative_intensity": null, "raman_active": true, "kinetic_energy": "O 99%", "motion": "stretches Sn–O"}, {"frequency_cm-1": 625, "symmetry": "B1g", "relative_intensity": null, "raman_active": true, "kinetic_energy": "O 97%", "motion": "stretches Sn–O"}]}, "ground_state": {"method": "r²SCAN", "program": "dft", "energy_above_hull_meV_per_atom": 118, "magnetic_order": "none"}, "notes_on_the_results": {"notes": ["The Born charges, as means over directions and each element's atoms, are 3.21 for Sn and −2.40 for O. A line's dipole needn't follow from the mean Born charges, since their principal values run from 1.98 to 4.85 for Sn and from −3.21 to −1.41 for O.", "The remaining notes are on the crystal's structure and ground state.", "Another structure of this formula, one built by analogy with a form of Pb₃O₄, in space group P4_2/mbc, lies 81 meV per atom below the crystal."]}, "run_times": {"this_property": ["r²SCAN DFPT Γ-point phonons, permittivity and Born charges with their ground state (14 atoms, 96 k-points, further k-points of its own for the field's response): 72 s on 16 vCPUs (Intel Xeon)."]}}